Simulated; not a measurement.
{"reaction": "MoCl4 + NH3 → MoH(NH2)Cl4", "what": "Oxidative addition in the gas: the metal inserts into the N–H bond of NH3.", "about": "One reaction of two uncharged molecules in the gas. The first is a precursor for atomic layer or chemical vapour deposition, a fragment of one or the product of its earlier exchanges, and the other a co-reactant, etchant, by-product or radical that it may meet. Such reactions run where doses overlap, and are only analogues of those on a surface. The reaction was listed by rule, so the same pair may react faster in another way, and its molecules may never have been made. Each is taken as a monomer, though some, such as BH3 and many of Al's, dimerise. Formulas show which atoms are joined, and no multiple bonds.", "method": {"program": "PySCF 2.15.1, in Gaussian basis sets with density fitting. Elements beyond Kr have scalar-relativistic core potentials, and lighter ones no relativity.", "search": "The learned potential OrbMol-v2 searched each molecule's shapes, conformers and spins. It sought the path from random guesses with the bonds half made, and by drawing the free molecules together, and followed each saddle down on both sides. Isomers of one complex are taken to interconvert freely.", "structures": "The lowest few forms of each molecule and the lowest path's saddles were relaxed in ωB97X-D3(BJ), in def2-TZVP with def2-SVP on C and H. So were that path's intermediates, and the reactants' complex and the deepest one where the potential binds them by over 34 kJ/mol, in one whole spin. That functional also gave the harmonic vibrations (by finite differences), the dipoles, the Mayer bond orders and the Hirshfeld charges, whose free atoms are spherical, spin-restricted Hartree–Fock ones.", "energies": "Single points on those structures in def2-TZVPD, with no counterpoise correction. ωB97M-V is the main method, and each molecule has the spin that is lowest in it. Open shells are unrestricted, and so is a singlet saddle, pair's complex or molecule with a partly filled d shell, where ωB97X-D3(BJ) finds that lower. Those states were tested for stability only in that functional, from which the others start. The d⁰ molecules of Cr, Ru and Os were tested too, unless a doubt says otherwise, but are taken as open shells only where all four functionals prefer that by 8 kJ/mol or more, since exact exchange favours it. Other singlet molecules are restricted and untested. r²SCAN has no exact exchange, and usually puts barriers too low. Spin–orbit coupling is left out, but for the levels of free O, OH and halogen atoms, which are from separate first-order PBE0 runs in our DFT code.", "CCSD(T)": "On restricted Hartree–Fock orbitals with a frozen core, in def2-TZVPP, plus MP2's change on going to def2-QZVPP. It isn't extrapolated to a complete basis. Transition metals' outer s and p shells, and the d shells of Ga to Br and In to I, are correlated in these valence bases with no counterpoise correction, which overbinds their saddles and complexes (by up to 26 kJ/mol, or 39%, in a few tests in MP2).", "thermal_terms": "Ideal gases at 1 bar, of rigid rotors with unscaled harmonic vibrations, each in one conformer. The entropy of modes under about 100 cm⁻¹ is damped by Grimme's formula. All the methods share these terms.", "rates": "Transition-state theory from the free reactants over each saddle, with Eckart's tunnelling. That is in series with their meeting, as hard spheres 5 Å across, and with the products' parting, by detailed balance with such a meeting (or for a single product, with its falling apart at kT/h). They're forward rates, in the limit of high pressure, with any complex in a steady state. An error of 10 kJ/mol changes one eightfold at 300 °C. The shared entropies' error can be tenfold too, and isn't in the spread."}, "known_errors": ["Against measurements on small molecules, ωB97M-V missed three of our five marks. Its reaction enthalpies are off by 7 kJ/mol on average (8%) in 27 cases with no transition metal, which passed, and by 20 (24%) in 14 with one, which missed. Its 16 rates of abstraction are off threefold on average, which passed. Its 12 other rates are off twentyfold, and their changes between like cases by 106%, which missed. The worst are its only two of transition metals: Ti(NMe2)4 with NH3 is ten million times too slow, for no known reason, and Fe(CO)4 with H2, which changes spin, 20,000 times too fast. Its 20 activation energies are off by 7 kJ/mol (42%), which missed. In that order CCSD(T), which lacks that Ti case, is off by 6%, 16%, elevenfold, eightfold and 21%. Four more cases have no calculated rate. Nearly all the rates are of silanes and germanes, and none is of Mo, W, Ru, Rh or Ir, nor of an exchange between centres, a silylation, an addition to an oxo or a transfer of O.", "In 47 random cases with a rate, most of them small, a separate search from other random starts gave one over ten times higher in 1 (2%), by 300,000 times, and over ten times lower in 2.", "DFT refines only the potential's lowest saddle for a stage, unless that fails. "], "molecules": {"MoCl4": {"spin": "triplet", "other_spins_over_it_kJ_mol": {"singlet, as one determinant that mixes spins (⟨S²⟩ is 1.00 in ωB97M-V), so the pure spin's gap can be twice this": {"ωB97M-V": 33.9, "PW6B95-D3(BJ)": 32.3, "PBE0-D3(BJ)": 35.2, "r²SCAN-D4": 42.2}}, "charges_e": ["Mo +0.61"], "dipole_D": 0.01, "symmetry_number": 12}, "NH3": {"spin": "singlet", "reacting_bonds": ["N–H 1.01 Å, order 1.00"], "charges_e": ["N -0.33"], "dipole_D": 1.7, "symmetry_number": 3}, "MoH(NH2)Cl4": {"spin": "singlet", "reacting_bonds": ["Mo–N 1.86 Å, order 1.47", "Mo–H 1.64 Å, order 0.76"], "charges_e": ["Mo +0.66"], "dipole_D": 2.25, "symmetry_number": 1}}, "the_parted_bond_in_the_product": "N–H 3.12 Å, order 0.00", "reaction_enthalpy_at_298_K_kJ_mol": {"ωB97M-V": 126.8, "PW6B95-D3(BJ)": 110.1, "PBE0-D3(BJ)": 104.9, "r²SCAN-D4": 77.3, "CCSD(T)": 93.1, "range": "49.5 kJ/mol, 48% of their mean size", "signs": "agree"}, "of_which_zero_point_kJ_mol": 2.7, "reaction_entropy_at_298_K_J_mol_K": -158.4, "ωB97M-V_reaction_free_energy_at_1_bar_kJ_mol": {"100 °C": 185.6, "200 °C": 200.8, "300 °C": 215.5, "400 °C": 230.0}, "paths": [{"whole_spin": "singlet", "tries": 192, "path": "The lowest found. A lower one may exist.", "stages": [{"saddle_between": "the reactants' complex and the product, by descents in DFT", "imaginary_mode_cm-1": "1098i", "enthalpy_over_the_free_reactants_at_298_K_kJ_mol": {"ωB97M-V": 177.7, "PW6B95-D3(BJ)": 163.7, "PBE0-D3(BJ)": 159.6, "r²SCAN-D4": 139.0, "CCSD(T)": 144.4, "range": "38.7 kJ/mol, 25% of their mean size", "signs": "agree"}, "of_which_zero_point_kJ_mol": 1.3, "entropy_at_298_K_J_mol_K": -158.2, "parting": ["N–H 1.44 Å, order 0.29"], "forming": ["Mo–N 1.99 Å, order 0.99", "Mo–H 1.65 Å, order 0.62"], "charge_on_the_first_reactants_atoms_e": -0.06, "structure_Å": "Mo 0.00 0.00 0.00; Cl -1.93 0.71 0.99; Cl 0.89 1.81 -0.88; Cl 1.15 -2.00 -0.20; Cl -1.19 -0.77 -1.78; N 0.50 -0.15 1.92; H -0.14 0.28 2.57; H 1.19 -0.75 2.36; H 1.42 0.06 0.83"}]}, {"whole_spin": "triplet", "tries": 192, "path": "The lowest found. A lower one may exist.", "stages": [{"saddle_between": "the reactants' complex and the product, by descents in DFT", "imaginary_mode_cm-1": "75i", "enthalpy_over_the_free_reactants_at_298_K_kJ_mol": {"ωB97M-V": 266.2, "PW6B95-D3(BJ)": 250.6, "PBE0-D3(BJ)": 246.0, "r²SCAN-D4": 222.1, "CCSD(T)": 255.8, "range": "44.1 kJ/mol, 18% of their mean size", "signs": "agree"}, "of_which_zero_point_kJ_mol": -1.2, "entropy_at_298_K_J_mol_K": -146.6, "parting": ["N–H 3.26 Å, order 0.00"], "forming": ["Mo–N 2.04 Å, order 0.76", "Mo–H 1.66 Å, order 0.91"], "other_bonds_between_the_two": ["Cl–N 2.34 Å, order 0.39"], "charge_on_the_first_reactants_atoms_e": 0.0, "spin_on_them": 1.46, "structure_Å": "Mo 0.00 0.00 0.00; Cl 2.20 -0.12 -0.15; Cl 0.36 -1.12 2.31; Cl -0.77 -1.55 -1.45; Cl -0.57 2.06 0.73; N -1.59 -0.60 1.13; H -1.98 -1.53 1.08; H -1.98 -0.03 1.87; H -0.16 0.86 -1.41"}], "lowest_complexes_found": [{"what": "the reactants' complex", "enthalpy_over_the_free_reactants_at_298_K_kJ_mol": {"ωB97M-V": -108.7, "PW6B95-D3(BJ)": -100.1, "PBE0-D3(BJ)": -105.9, "r²SCAN-D4": -102.3, "range": "8.6 kJ/mol, 8% of their mean size", "signs": "agree"}, "entropy_at_298_K_J_mol_K": -141.4, "parting": ["N–H 1.02 Å, order 0.96"], "forming": ["Mo–N 2.27 Å, order 0.43", "Mo–H 2.79 Å, order 0.00"], "charge_on_the_first_reactants_atoms_e": -0.24, "spin_on_them": 1.97}]}], "rates": {"whole_spin": "singlet", "°C": [100, 200, 300, 400], "log10_rate_constant_cm3_per_molecule_and_s": {"ωB97M-V": [-39.1, -33.8, -30.2, -27.7], "PW6B95-D3(BJ)": [-37.2, -32.2, -28.9, -26.6], "PBE0-D3(BJ)": [-36.6, -31.8, -28.6, -26.3], "r²SCAN-D4": [-33.7, -29.5, -26.7, -24.7], "CCSD(T)": [-34.5, -30.1, -27.2, -25.1], "range": [5.4, 4.3, 3.5, 3.0]}, "ωB97M-V_log10_chance_per_collision": [-29.9, -24.6, -21.1, -18.5], "ωB97M-V_limited_at_300_°C_by": "a saddle", "ωB97M-V_tunnelling_factor_at_the_highest_saddle": [2.3, 1.7, 1.4, 1.3]}, "doubts": ["A single product has to lose its energy in collisions, so at a reactor's low pressure the rate can be far lower, or the product may fall apart in another way.", "Some of these results are doubtful; see the notes after them."], "notes_on_the_results": {"doubts": ["In ωB97X-D3(BJ) MoH(NH2)Cl4 has a singlet form at least 46 kJ/mol lower, in which a new Cl–H bond has formed and a ligand has left the Mo, so it may not last.", "The rate is the singlet path's, which the reactants in their lowest spins can reach only by a change of spin. That crossing wasn't calculated, and can make it far slower.", "The triplet path, which the reactants enter with no crossing, gives a log10 rate constant of -37.8 at 300 °C in ωB97M-V, which is what would remain if they never crossed on the way in.", "The product's values are for its lowest isomer, whose new ligands are 126° apart. The path may end in a higher isomer that has them side by side, and no way between the two was sought."]}, "run_times": ["search over shapes, conformers and spins, with the learned potential OrbMol-v2, 3 runs (4 to 9 atoms): 12 to 30 s each on 4 vCPUs (AMD EPYC).", "ωB97X-D3(BJ) relaxations and vibrations, and single points in four functionals, in PySCF (5 atoms): 1,090 s on 16 vCPUs (AMD EPYC).", "ωB97X-D3(BJ) relaxations and vibrations, and single points in four functionals, in PySCF (4 atoms): 16 s on 4 vCPUs (AMD EPYC).", "ωB97X-D3(BJ) relaxations and vibrations, and single points in four functionals, in PySCF (9 atoms): 918 s on 8 vCPUs (AMD EPYC).", "search for a reaction's path, with the learned potential OrbMol-v2, 4 runs (9 atoms): 108 to 203 s each on 16 vCPUs (AMD EPYC, Intel Xeon).", "ωB97X-D3(BJ) saddle search and vibrations, and single points in four functionals, in PySCF, 2 runs (9 atoms): 1,148 to 3,083 s each on 8 vCPUs (AMD EPYC).", "CCSD(T) in a triple-zeta basis, and MP2 in that and a quadruple-zeta one, in PySCF, 4 runs (5 to 9 atoms): 824 to 9,251 s each on 16 vCPUs (AMD EPYC, Intel Xeon).", "ωB97X-D3(BJ) relaxation of a complex, its vibrations, and single points in four functionals, in PySCF (9 atoms): 765 s on 8 vCPUs (AMD EPYC).", "CCSD(T) in a triple-zeta basis, and MP2 in that and a quadruple-zeta one, in PySCF (4 atoms): 8 s on 4 vCPUs (AMD EPYC)."]}